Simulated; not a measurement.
{"material": "P6₃/mmc Nb₂GaC(10-10) on Fm-3m SrTe(100)", "family": "metals on semiconductors and insulators", "design": {"substrate": "SrTe", "film": "Nb2GaC", "fit": 1}, "method": "One abrupt interface between two stoichiometric slabs in vacuum, at 0 K, with the film strained to the substrate. Indices are on the axes of each space group's standard setting. Each crystal was relaxed beforehand in r²SCAN+rVV10 in VASP. The learned potential PET-MAD ranked its faces and endings, and with D3 chose the arrangement, and but for magnetic metals and some other magnets set the film's thinning and inner displacements and each slab's far face, which DFT holds as they are. r²SCAN+rVV10 in our DFT code (PAW, 480 eV, dipole correction) relaxed up to 6 Å on each side of the interface, and the same atoms of each slab alone, for up to three pairs of endings. The values are those of the pair with the highest work of separation less the cost of its two cuts, which is the potential's less what the bare slabs gain in DFT. Band edges are those of the unstrained bulk crystals in HSE06, plus any spin–orbit shift from r²SCAN in VASP, lined up by the atoms' potentials in each slab's middle, and followed to the interface along any field there.", "check_against_measurements": {"summary": "The barriers were compared with published measurements on 249 pairs, whatever face was measured and with a pair's two barriers related by its measured gap, and were 0.45 eV off for electrons and 0.53 for holes (root mean square), with the largest misses on wide gaps. Their differences between two substrates under one metal beat predicting none, though for electrons only narrowly without the gaps of over 5 eV, but those between two metals on one substrate didn't: they were 0.44 eV off against 0.38, though 70% of those measured at 0.2 eV or more had the right sign. The works were compared with those of 62 pairs, mostly from liquid drops on ceramics or glass and then raised by 28% (the median by which the solid metals' calculated surface energies exceed their liquids' measured surface tensions), and were 0.76 J/m² too high on average, most of all on nitrides, SiC and diamond, and their differences were worse than predicting none (1.04 against 0.54 J/m²). The dipole is unchecked. Where two metals' barriers were calculated to differ by 0.65 eV or more, the measured difference was typically a third of that, so a ranking of metals is the calculation's, and may not hold in real contacts. The 25 electron barriers that were calculated at 0.6 eV or less, with 1.5 eV or more for holes, were 0.5 eV too low on average. About a fifth of the library was added after this comparison: most of its magnets, ordered alloys and semimetals, every crystal of over 24 atoms, and those with Pr, Nd or a noble gas. Eleven electron barriers with those metals, seven of them Cr's, were then 0.77 eV off, or 0.43 without Cr on BN, which was 2.2 eV too low. Three more were stopped unfinished.", "properties": {"electron barrier": {"bar": "missed, with an error in a change of substrate of 0.63 eV, against a bar of 0.40 and 1.31 for predicting no change", "least_change_taken_as_resolved": "0.65 eV"}, "hole barrier": {"bar": "missed, with an error in a change of substrate of 0.80 eV, against a bar of 0.40 and 1.71 for predicting no change", "least_change_taken_as_resolved": "0.8 eV"}}, "failed": {"a barrier's change between two metals on one substrate": "an error of 0.44 eV, against a bar of 0.40 and 0.38 for predicting no change", "work of separation": "an error in a change of 1.04 J/m², against a bar of 0.45 and 0.54 for predicting no change"}}, "known_limit": "Against measurements of liquid metals on crystals with a gap, this method's works of separation did worse than predicting no change. They are those of ideal, clean faces, and can be many times the measured ones, above all on diamond, SiC and nitrides. Our DFT code often warns that a k-mesh, which is shifted off Γ, lacks the crystal's symmetry. For 107 bulk crystals with that warning, the HSE06 gaps were within 0.1 eV of VASP's. Its effect on the slabs is untested.", "warnings": ["Nothing tests how far the two crystals would react in time, or whether this interface could be grown. Other faces, endings or oxygen contents can give very different values."], "substrate": {"formula": "SrTe", "space_group": "Fm-3m", "lattice_lengths_A": [6.679, 6.679, 6.679], "face": "(100)", "cells_in_the_ending": 1, "outer_planes_before_relaxing": "SrTe, SrTe at 3.3 Å", "on_the_relaxed_bare_face": "each element's outermost atom lies at a depth of 0.0 Å for Te and 0.1 Å for Sr", "hse06_gap_eV": 2.2, "r2scan_rvv10_gap_without_spin_orbit_coupling_eV": 2.1, "spin_orbit_coupling_included": true, "bare_ionisation_energy_eV": 4.61, "bare_electron_affinity_eV": 2.42}, "film": {"formula": "Nb2GaC", "space_group": "P6_3/mmc", "lattice_lengths_A": [3.126, 3.126, 13.54], "face": "(10-10)", "cells_in_the_ending": 1, "outer_planes_before_relaxing": "Ga, Nb₂ at 0.9 Å, C₂ at 1.8 Å, Nb₂Ga at 2.7 Å", "on_the_relaxed_bare_face": "each element's outermost atom lies at a depth of 0.0 Å for Ga, 0.9 Å for Nb and 1.4 Å for C", "note": "The lattice lengths are the unstrained crystal's, and the bare levels the strained film's.", "bare_work_function_eV": 4.07}, "fit": "3 cells of Nb₂GaC(10-10) on 6 of SrTe(100), with [1-210] along [011], in 133.8 Å² and 192 atoms; the film is strained by +4.6% and +0.7% in the plane and −1.6% along its normal", "values": {"electron_barrier_eV": 0.74, "hole_barrier_eV": 1.46, "work_of_separation_J_per_m2": 0.83, "shortest_distance_across_A": 2.82, "interface_dipole_eV": 0.91}, "standard_errors": {}, "definitions": {"electron_barrier_eV": "The substrate's conduction edge less the Fermi level.", "hole_barrier_eV": "The Fermi level less the substrate's valence edge.", "work_of_separation_J_per_m2": "The energy to part the interface into two relaxed slabs, with the film still strained.", "shortest_distance_across_A": "The shortest distance between an atom of the substrate and one of the film.", "interface_dipole_eV": "How far joining raises the film's levels against the substrate's, from where a common vacuum level puts them."}, "search": ["the learned potential PET-MAD, with D3's dispersion, relaxed 32 placings, and has a work of separation of 0.94 J/m² for this one", "SrTe ends, before relaxing and in one cell of its face, in SrTe, SrTe at 3.3 Å", "Nb₂GaC ends, before relaxing and in one cell of its face, in Ga, Nb₂ at 0.9 Å, C₂ at 1.8 Å, Nb₂Ga at 2.7 Å"], "other_endings": [], "bonding": "shortest distance across 2.82 Å (Nb–Te, the film's atom first); contacts within 1.17 times their covalent radii and 0.7 Å of both atoms' shortest: Nb–Te 4.5 per nm² at 2.82–3.02 Å, Ga–Sr 1.5 per nm² at 2.96 Å, C–Sr 3.0 per nm² at 3.14 Å, Nb–Sr 3.0 per nm² at 3.59 Å", "structure": {"cell_A": [[9.446, 0.0, 0.0], [0.0, 14.169, 0.0], [0.0, 0.0, 46.08]], "symbols": "Sr Te Sr Te Sr Te Sr Te Sr Te Sr Te Sr Te Sr Te Sr Te Sr Te Sr Te Sr Te Sr Te Sr Te Sr Te Sr Te Sr Te Sr Te Sr Te Sr Te Sr Te Sr Te Sr Te Sr Te Sr Te Sr Te Sr Te Sr Te Sr Te Sr Te Sr Te Sr Te Sr Te Sr Te Sr Te Sr Te Ga Nb Nb C C Nb Nb Ga Nb Nb Ga C C Nb Nb Ga Nb Nb Ga C C Nb Nb Ga Nb Nb Ga C C Nb Nb Ga Nb Nb Ga C C Nb Nb Ga Ga Nb Nb C C Nb Nb Ga Nb Nb Ga C C Nb Nb Ga Nb Nb Ga C C Nb Nb Ga Nb Nb Ga C C Nb Nb Ga Nb Nb Ga C C Nb Nb Ga Ga Nb Nb C C Nb Nb Ga Nb Nb Ga C C Nb Nb Ga Nb Nb Ga C C Nb Nb Ga Nb Nb Ga C C Nb Nb Ga Nb Nb Ga C C Nb Nb Ga", "substrate_atoms": 72, "positions_from_the_learned_potential_A": [[2.37, 2.36, 7.16], [0.0, 0.0, 7.04], [0.01, 0.0, 10.38], [2.36, 2.37, 10.42], [2.36, 2.36, 13.73], [0.0, 0.0, 13.73], [0.0, 0.0, 17.07], [2.36, 2.36, 17.07], [2.36, 2.36, 20.52], [9.44, 0.01, 20.51], [0.05, 0.07, 24.0], [2.36, 2.35, 24.05], [2.37, 7.09, 7.16], [0.0, 4.73, 7.04], [0.01, 4.73, 10.38], [2.36, 7.09, 10.42], [2.36, 7.08, 13.73], [0.0, 4.72, 13.73], [0.0, 4.72, 17.07], [2.36, 7.08, 17.07], [2.36, 7.03, 20.28], [9.44, 4.71, 20.51], [0.06, 4.64, 24.02], [2.36, 7.02, 23.45], [2.37, 11.81, 7.16], [0.0, 9.45, 7.04], [0.01, 9.45, 10.38], [2.36, 11.81, 10.42], [2.36, 11.81, 13.73], [0.0, 9.45, 13.73], [0.0, 9.45, 17.07], [2.36, 11.81, 17.07], [2.36, 11.86, 20.28], [9.42, 9.44, 20.28], [0.03, 9.44, 23.43], [2.36, 11.86, 23.45], [7.09, 2.36, 7.16], [4.73, 0.0, 7.04], [4.73, 0.0, 10.38], [7.09, 2.37, 10.42], [7.08, 2.36, 13.73], [4.72, 0.0, 13.73], [4.72, 0.0, 17.07], [7.08, 2.36, 17.07], [7.08, 2.36, 20.52], [4.72, 0.01, 20.51], [4.66, 0.07, 24.02], [7.08, 2.36, 23.92], [7.09, 7.09, 7.16], [4.73, 4.73, 7.04], [4.73, 4.73, 10.38], [7.09, 7.09, 10.42], [7.08, 7.08, 13.73], [4.72, 4.72, 13.73], [4.72, 4.72, 17.07], [7.08, 7.08, 17.07], [7.08, 7.01, 20.35], [4.72, 4.71, 20.51], [4.66, 4.64, 24.01], [7.08, 7.03, 23.78], [7.09, 11.81, 7.16], [4.73, 9.45, 7.04], [4.73, 9.45, 10.38], [7.09, 11.81, 10.42], [7.08, 11.81, 13.73], [4.72, 9.45, 13.73], [4.72, 9.45, 17.07], [7.08, 11.81, 17.07], [7.08, 11.87, 20.35], [4.75, 9.44, 20.28], [4.68, 9.44, 23.43], [7.08, 11.84, 23.78], [3.94, 2.35, 39.04], [2.36, 4.53, 38.19], [2.36, 0.17, 38.19], [3.93, 12.95, 37.69], [3.93, 5.92, 37.7], [2.36, 7.03, 36.73], [2.35, 11.84, 36.72], [2.35, 2.36, 36.51], [0.78, 4.62, 35.76], [0.78, 0.1, 35.76], [0.78, 9.44, 35.91], [2.35, 12.94, 34.91], [2.36, 5.94, 34.91], [3.93, 7.19, 34.05], [3.93, 11.7, 34.05], [3.92, 2.36, 34.0], [2.36, 4.65, 33.17], [2.35, 0.06, 33.17], [2.35, 9.44, 33.18], [3.93, 12.98, 32.29], [3.93, 5.9, 32.29], [2.35, 7.15, 31.4], [2.35, 11.73, 31.4], [2.35, 2.36, 31.39], [0.79, 4.61, 30.53], [0.79, 0.1, 30.53], [0.81, 9.44, 30.67], [2.35, 13.04, 29.63], [2.35, 5.84, 29.63], [3.92, 7.17, 28.78], [3.92, 11.72, 28.79], [3.9, 2.36, 28.6], [2.36, 4.72, 27.82], [2.36, 14.16, 27.81], [2.35, 9.44, 28.34], [0.76, 13.08, 26.82], [0.75, 5.8, 26.82], [2.35, 7.16, 26.27], [2.36, 11.72, 26.28], [0.77, 9.44, 26.32], [7.08, 2.35, 39.04], [5.51, 4.53, 38.19], [5.5, 0.17, 38.19], [7.08, 12.95, 37.69], [7.08, 5.92, 37.7], [5.5, 7.03, 36.73], [5.5, 11.84, 36.72], [5.5, 2.36, 36.51], [3.93, 4.62, 35.76], [3.93, 0.1, 35.76], [3.93, 9.44, 35.91], [5.5, 12.94, 34.91], [5.5, 5.94, 34.91], [7.08, 7.19, 34.05], [7.08, 11.7, 34.05], [7.07, 2.36, 34.0], [5.51, 4.65, 33.17], [5.5, 0.06, 33.17], [5.5, 9.44, 33.18], [7.08, 12.98, 32.29], [7.08, 5.9, 32.29], [5.5, 7.15, 31.4], [5.5, 11.73, 31.4], [5.5, 2.36, 31.39], [3.92, 4.61, 30.53], [3.92, 0.1, 30.53], [3.9, 9.44, 30.66], [5.49, 13.03, 29.65], [5.49, 5.85, 29.65], [7.08, 7.19, 28.81], [7.08, 11.7, 28.81], [7.06, 2.36, 28.62], [5.5, 4.71, 27.88], [5.5, 14.17, 27.88], [5.46, 9.44, 28.44], [3.96, 13.08, 26.82], [3.95, 5.81, 26.82], [5.57, 7.18, 26.39], [5.57, 11.7, 26.39], [3.94, 9.44, 26.32], [0.79, 2.35, 39.04], [8.66, 4.53, 38.19], [8.65, 0.17, 38.19], [0.78, 12.95, 37.69], [0.78, 5.92, 37.7], [8.65, 7.03, 36.73], [8.65, 11.84, 36.72], [8.65, 2.36, 36.51], [7.08, 4.62, 35.76], [7.08, 0.1, 35.76], [7.08, 9.44, 35.91], [8.65, 12.94, 34.91], [8.65, 5.94, 34.91], [0.78, 7.19, 34.05], [0.78, 11.7, 34.05], [0.77, 2.36, 34.0], [8.65, 4.65, 33.17], [8.65, 0.06, 33.17], [8.65, 9.44, 33.18], [0.78, 12.98, 32.29], [0.78, 5.9, 32.29], [8.65, 7.15, 31.4], [8.65, 11.73, 31.4], [8.65, 2.36, 31.39], [7.07, 4.61, 30.54], [7.08, 0.1, 30.53], [7.07, 9.44, 30.7], [8.66, 13.04, 29.65], [8.66, 5.85, 29.65], [0.79, 7.17, 28.78], [0.79, 11.72, 28.79], [0.82, 2.36, 28.61], [8.66, 4.71, 27.88], [8.66, 14.17, 27.88], [8.7, 9.44, 28.46], [7.08, 13.1, 26.95], [7.08, 5.78, 26.96], [8.59, 7.18, 26.39], [8.59, 11.71, 26.38], [7.09, 9.44, 26.44]], "relaxed_positions_A": [[2.37, 2.36, 7.16], [0.0, 0.0, 7.04], [0.01, 0.0, 10.38], [2.36, 2.37, 10.42], [2.36, 2.36, 13.73], [0.0, 0.0, 13.73], [0.0, 0.0, 17.07], [2.36, 2.36, 17.07], [2.36, 2.36, 20.53], [9.44, 0.01, 20.49], [0.06, 0.06, 24.03], [2.36, 2.36, 24.0], [2.37, 7.09, 7.16], [0.0, 4.73, 7.04], [0.01, 4.73, 10.38], [2.36, 7.09, 10.42], [2.36, 7.08, 13.73], [0.0, 4.72, 13.73], [0.0, 4.72, 17.07], [2.36, 7.08, 17.07], [2.36, 7.03, 20.27], [9.44, 4.71, 20.49], [0.06, 4.65, 24.03], [2.36, 7.0, 23.43], [2.37, 11.81, 7.16], [0.0, 9.45, 7.04], [0.01, 9.45, 10.38], [2.36, 11.81, 10.42], [2.36, 11.81, 13.73], [0.0, 9.45, 13.73], [0.0, 9.45, 17.07], [2.36, 11.81, 17.07], [2.36, 11.86, 20.28], [9.42, 9.44, 20.28], [0.09, 9.44, 23.44], [2.36, 11.89, 23.43], [7.09, 2.36, 7.16], [4.73, 0.0, 7.04], [4.73, 0.0, 10.38], [7.09, 2.37, 10.42], [7.08, 2.36, 13.73], [4.72, 0.0, 13.73], [4.72, 0.0, 17.07], [7.08, 2.36, 17.07], [7.08, 2.36, 20.56], [4.73, 0.01, 20.49], [4.65, 0.06, 24.03], [7.08, 2.36, 24.0], [7.09, 7.09, 7.16], [4.73, 4.73, 7.04], [4.73, 4.73, 10.38], [7.09, 7.09, 10.42], [7.08, 7.08, 13.73], [4.72, 4.72, 13.73], [4.72, 4.72, 17.07], [7.08, 7.08, 17.07], [7.08, 7.02, 20.37], [4.73, 4.71, 20.49], [4.65, 4.65, 24.03], [7.08, 7.04, 23.79], [7.09, 11.81, 7.16], [4.73, 9.45, 7.04], [4.73, 9.45, 10.38], [7.09, 11.81, 10.42], [7.08, 11.81, 13.73], [4.72, 9.45, 13.73], [4.72, 9.45, 17.07], [7.08, 11.81, 17.07], [7.08, 11.87, 20.37], [4.74, 9.44, 20.28], [4.63, 9.44, 23.44], [7.08, 11.84, 23.79], [3.94, 2.35, 39.1], [2.36, 4.53, 38.25], [2.36, 0.17, 38.25], [3.93, 12.95, 37.75], [3.93, 5.92, 37.76], [2.36, 7.03, 36.79], [2.36, 11.84, 36.78], [2.35, 2.36, 36.57], [0.79, 4.62, 35.82], [0.78, 0.1, 35.82], [0.78, 9.44, 35.97], [2.35, 12.94, 34.97], [2.36, 5.94, 34.97], [3.93, 7.19, 34.11], [3.93, 11.7, 34.11], [3.92, 2.36, 34.06], [2.36, 4.65, 33.23], [2.35, 0.07, 33.23], [2.35, 9.44, 33.24], [3.93, 12.98, 32.34], [3.93, 5.9, 32.34], [2.35, 7.15, 31.46], [2.36, 11.74, 31.46], [2.35, 2.36, 31.45], [0.79, 4.62, 30.59], [0.78, 0.09, 30.59], [0.75, 9.44, 30.75], [2.36, 13.05, 29.68], [2.36, 5.84, 29.68], [3.92, 7.15, 28.82], [3.92, 11.74, 28.83], [3.92, 2.36, 28.63], [2.36, 4.7, 27.86], [2.36, 14.19, 27.86], [2.35, 9.44, 28.5], [0.76, 13.08, 26.87], [0.76, 5.8, 26.87], [2.36, 7.13, 26.25], [2.36, 11.76, 26.25], [0.83, 9.44, 26.3], [7.09, 2.35, 39.1], [5.51, 4.53, 38.25], [5.51, 0.17, 38.25], [7.08, 12.95, 37.75], [7.08, 5.92, 37.76], [5.51, 7.03, 36.79], [5.5, 11.84, 36.78], [5.5, 2.36, 36.57], [3.93, 4.62, 35.82], [3.93, 0.1, 35.82], [3.93, 9.44, 35.97], [5.5, 12.94, 34.97], [5.51, 5.94, 34.97], [7.08, 7.19, 34.11], [7.08, 11.7, 34.11], [7.07, 2.36, 34.06], [5.51, 4.65, 33.23], [5.5, 0.07, 33.23], [5.5, 9.44, 33.24], [7.08, 12.98, 32.34], [7.08, 5.9, 32.34], [5.5, 7.15, 31.46], [5.5, 11.74, 31.46], [5.5, 2.36, 31.45], [3.93, 4.62, 30.59], [3.92, 0.09, 30.59], [3.96, 9.44, 30.75], [5.49, 13.04, 29.7], [5.49, 5.84, 29.7], [7.08, 7.16, 28.88], [7.08, 11.73, 28.88], [7.08, 2.36, 28.65], [5.5, 4.7, 27.91], [5.5, 14.19, 27.91], [5.52, 9.44, 28.4], [3.95, 13.08, 26.87], [3.95, 5.8, 26.87], [5.56, 7.2, 26.4], [5.56, 11.69, 26.4], [3.88, 9.44, 26.3], [0.79, 2.35, 39.1], [8.66, 4.53, 38.25], [8.65, 0.17, 38.25], [0.78, 12.95, 37.75], [0.78, 5.92, 37.76], [8.65, 7.03, 36.79], [8.65, 11.84, 36.78], [8.65, 2.36, 36.57], [7.08, 4.62, 35.82], [7.08, 0.1, 35.82], [7.08, 9.44, 35.97], [8.65, 12.94, 34.97], [8.65, 5.94, 34.97], [0.78, 7.19, 34.11], [0.78, 11.7, 34.11], [0.77, 2.36, 34.06], [8.66, 4.65, 33.23], [8.65, 0.07, 33.23], [8.65, 9.44, 33.24], [0.78, 12.98, 32.34], [0.78, 5.9, 32.34], [8.65, 7.15, 31.46], [8.65, 11.74, 31.46], [8.65, 2.36, 31.45], [7.08, 4.62, 30.6], [7.08, 0.1, 30.6], [7.08, 9.44, 30.75], [8.66, 13.04, 29.7], [8.66, 5.84, 29.7], [0.79, 7.14, 28.83], [0.79, 11.74, 28.83], [0.79, 2.36, 28.63], [8.65, 4.7, 27.91], [8.65, 14.19, 27.91], [8.64, 9.44, 28.4], [7.08, 13.08, 27.0], [7.08, 5.81, 27.0], [8.6, 7.19, 26.4], [8.6, 11.69, 26.4], [7.08, 9.44, 26.21]], "largest_force_eV_per_A": 0.076}, "run_times": ["structure search with the learned potential PET-MAD and D3 (192 atoms): 196 s on 16 vCPUs (AMD EPYC).", "r²SCAN+rVV10 potentials and edges of a bulk crystal in our DFT code (2 atoms): 7 s on 16 vCPUs (AMD EPYC).", "HSE06 band edges of a bulk crystal in our DFT code (2 atoms): 7 s on 16 vCPUs (AMD EPYC).", "r²SCAN+rVV10 relaxation of a slab in our DFT code, 3 runs (72 to 192 atoms): 63 to 919 s each on 16 vCPUs (AMD EPYC, Intel Xeon).", "r²SCAN+rVV10 single point of a slab in our DFT code (192 atoms): 259 s on 60 vCPUs (AMD EPYC).", "r²SCAN+rVV10 single point of a slab in our DFT code, 2 runs (72 to 120 atoms): 45 to 100 s each on 16 vCPUs (AMD EPYC)."]}